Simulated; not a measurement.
{"formula": "Y5Ni19", "space_group": "R-3m", "property": "magnetic ground state among collinear orders", "method": {"name": "r²SCAN", "program": "dft", "known_error": "On metals of V to Ni other than oxides and halides in our tests, it told rightly whether a magnet has a net moment or is an antiferromagnet in 82 of 96, made strong magnets' net moments 14% too large on average, and gave moments to 13 of 22 that have no magnetic order. Its competing phases and elements may have used any of our builds. Put on one zero, their energies agreed within 0.13 meV per atom in nine of ten, but about one magnetic run in fifty ended in another state."}, "notes": ["The moments are spins alone, and a site's is that within a sphere whose radius is about 0.4 of its atom's shortest bond.", "A label such as Y1 counts that element's sites, in the structure's order.", "Moments that are too large can reverse the polarisation's sign, as they do in iron.", "In our tests r²SCAN made most magnetic metals' net moments too large, a few by over half. A weak moment can be several times too large, and even a large one may not be real."], "caution": "Some of these results are doubtful; see the notes after them.", "values": {"magnetic_order": "ferromagnetic", "kind_of_order_is_decided_in_this_method": false, "net_moment_μB_per_formula_unit": 5.5, "magnetisation_T": 0.2, "site_moments_μB": {"Y1": -0.07, "Y2": -0.07, "Y3": -0.06, "Ni1": 0.17, "Ni2": 0.36, "Ni3": 0.37, "Ni4": 0.38, "Ni5": 0.28, "Ni6": 0.49}, "spin_polarisation_at_fermi_level_percent": -36, "list_of_orders": [{"order": "parallel spins", "energy_meV_per_magnetic_atom": 0}, {"order": "spins opposed in none of the Ni6–Ni6 pairs at 3.90 Å and all of the Ni5–Ni5 pairs at 4.37 Å (0.4 μB on only 95% of the Ni)", "energy_meV_per_magnetic_atom": 1.2}, {"order": "spins opposed in all of the Ni6–Ni6 pairs at 3.90 Å and none of the Ni5–Ni5 pairs at 4.37 Å (0.3 μB on only 89% of the Ni)", "energy_meV_per_magnetic_atom": 5.6}]}, "structure": {"cell": {"a": 4.884, "c": 47.657}, "sites": [["Y", "3a", 0, 0, 0], ["Y", "6c", 0, 0, 0.0783], ["Y", "6c", 0, 0, 0.1516], ["Ni", "3b", 0, 0, 0.5], ["Ni", "6c", 0, 0, 0.2508], ["Ni", "6c", 0, 0, 0.3333], ["Ni", "6c", 0, 0, 0.4157], ["Ni", "18h", 0.1663, 0.8337, 0.2101], ["Ni", "18h", 0.1666, 0.8334, 0.2924]], "relaxed_in": "r²SCAN", "starting_structure": "a guess, made by putting other elements into another crystal's structure, and relaxing or resizing it with learned potentials"}, "ground_state": {"method": "r²SCAN", "program": "dft", "energy_above_hull_meV_per_atom": 0}, "notes_on_the_results": {"notes": ["By their coarse meshes of k-points, the list's energies can be several meV off.", "The polarisation is averaged over about 0.1 eV, and is negative since it favours the minority spin.", "The magnetic order is undecided, since the lowest states are too close to rank with confidence. One of them has opposed spins and no net moment, and the values are for another. DFT often gives a metal weak moments that the real one lacks, so this one's may not be real.", "This is the lowest state found from 75 collinear starts. The list's distances and energies, per magnetic atom, are from rougher runs with fewer k-points, on the structure relaxed from parallel spins. With the full k-points, and relaxed only where that promised a gain, the best other state lies 1.4 meV per magnetic atom higher. The list leaves out further states, from +7.2 up. The atoms that count as magnetic here are 95% of the Ni."]}}